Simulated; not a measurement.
{"material": "Ima2 Sr₂In₂O₅(100) on F-43m GaSb(100)", "family": "junctions of semiconductors and insulators", "design": {"substrate": "GaSb", "film": "Sr2In2O5", "fit": 1}, "method": "One abrupt interface between two stoichiometric slabs in vacuum, at 0 K, with the film strained to the substrate. Indices are on the axes of each space group's standard setting. Each crystal was relaxed beforehand in r²SCAN+rVV10 in VASP. The learned potential PET-MAD ranked its faces and endings, and with D3 chose the arrangement, and but for magnetic metals and some other magnets set the film's thinning and inner displacements and each slab's far face, which DFT holds as they are. r²SCAN+rVV10 in our DFT code (PAW, 480 eV, dipole correction) relaxed up to 6 Å on each side of the interface, and the same atoms of each slab alone, for up to three pairs of endings. The values are those of the pair with the highest work of separation less the cost of its two cuts, which is the potential's less what the bare slabs gain in DFT. Band edges are those of the unstrained bulk crystals in HSE06, plus any spin–orbit shift from r²SCAN in VASP, lined up by the atoms' potentials in each slab's middle, and followed to the interface along any field there.", "check_against_measurements": {"summary": "The valence offsets were compared with published measurements on 103 pairs, whatever face was measured, and the conduction offsets on 40, many of them derived from measured gaps. They were 0.91 and 0.93 eV off (root mean square). Half of the valence offsets were within 0.38 eV, but 19 missed by over 1 eV, and the worst by 3.9 eV. Sorted afterwards, those with a face that is said to be made neutral by a partly filled plane, or with a warning of a field, did no better than predicting no change, and those with a gap of over 6 eV were about 1.2 eV off. The work and the dipole are unchecked. About a fifth of the library was added after this comparison: most of its magnets, ordered alloys and semimetals, every crystal of over 24 atoms, and those with Pr, Nd or a noble gas.", "properties": {"valence offset": {"bar": "missed, with a mean error in a change of 0.92 eV, against a bar of 0.35 and 1.76 for predicting no change", "least_change_taken_as_resolved": "0.95 eV"}, "conduction offset": {"bar": "missed, with a mean error in a change of 0.70 eV, against a bar of 0.35 and 1.42 for predicting no change", "least_change_taken_as_resolved": "0.95 eV"}}}, "known_limit": "Our DFT code often warns that a k-mesh, which is shifted off Γ, lacks the crystal's symmetry. For 107 bulk crystals with that warning, the HSE06 gaps were within 0.1 eV of VASP's. Its effect on the slabs is untested.", "warnings": ["Nothing tests how far the two crystals would react in time, or whether this interface could be grown. Other faces, endings or oxygen contents can give very different values."], "caution": "Some of these results are doubtful; see the notes after them.", "substrate": {"formula": "GaSb", "space_group": "F-43m", "lattice_lengths_A": [6.11, 6.11, 6.11], "face": "(100)", "cells_in_the_ending": 2, "outer_planes_before_relaxing": "Ga, Sb₂ at 1.5 Å", "on_the_relaxed_bare_face": "each element's outermost atom lies at a depth of 0.0 Å for Ga and 0.1 Å for Sb", "hse06_gap_eV": 0.61, "r2scan_rvv10_gap_without_spin_orbit_coupling_eV": 0.49, "spin_orbit_coupling_included": true, "bare_ionisation_energy_eV": 4.34, "bare_electron_affinity_eV": 3.72}, "film": {"formula": "Sr2In2O5", "space_group": "Ima2", "lattice_lengths_A": [15.853, 6.059, 5.819], "face": "(100)", "cells_in_the_ending": 1, "outer_planes_before_relaxing": "InO, O₂ at 1.8 Å, Sr₂ at 2.3 Å (the cut goes through a plane of In₂O₂, and leaves it partly filled, with InO)", "on_the_relaxed_bare_face": "each element's outermost atom lies at a depth of 0.0 Å for O, 0.2 Å for In and 1.4 Å for Sr", "note": "The lattice lengths are the unstrained crystal's, and the bare levels the strained film's.", "hse06_gap_eV": 2.3, "r2scan_rvv10_gap_without_spin_orbit_coupling_eV": 1.4, "spin_orbit_coupling_included": true, "bare_ionisation_energy_eV": 5.14, "bare_electron_affinity_eV": 2.85}, "fit": "1 cell of Sr₂In₂O₅(100) on 2 of GaSb(100), with [010] along [001], in 37.3 Å² and 86 atoms; the film is strained by +5.0% and +0.8% in the plane and −2.4% along its normal", "values": {"valence_offset_eV": -1.3, "conduction_offset_eV": 0.39, "work_of_separation_J_per_m2": 2.78, "shortest_distance_across_A": 1.81, "interface_dipole_eV": -0.49, "alignment": "straddling (type I), with the lower conduction edge in GaSb and the higher valence edge in GaSb"}, "standard_errors": {}, "definitions": {"valence_offset_eV": "The film's valence edge less the substrate's.", "conduction_offset_eV": "The film's conduction edge less the substrate's.", "work_of_separation_J_per_m2": "The energy to part the interface into two relaxed slabs, with the film still strained.", "shortest_distance_across_A": "The shortest distance between an atom of the substrate and one of the film.", "interface_dipole_eV": "How far joining raises the film's levels against the substrate's, from where a common vacuum level puts them."}, "search": ["the learned potential PET-MAD, with D3's dispersion, relaxed 32 placings of 2 pairs of endings, and has a work of separation of 2.74 J/m² for this one", "GaSb(100) is made neutral by a partly filled outer plane, and ends, before relaxing and in 2 cells of its face, in Ga, Sb₂ at 1.5 Å", "Sr₂In₂O₅ ends, before relaxing and in one cell of its face, in InO, O₂ at 1.8 Å, Sr₂ at 2.3 Å (the cut goes through a plane of In₂O₂, and leaves it partly filled, with InO)"], "other_endings": ["in the same DFT with GaSb ending in Sb, Ga₂ at 1.5 Å, which ranks 0.52 J/m² behind: valence offset −1.98 eV, conduction offset −0.30 eV, dipole −1.78 eV and work of separation 2.49 J/m², with a bare ionisation energy of 4.94 eV for GaSb and O–Sb nearest across (its joined cell's furthest atom, of O, moved 1.22 Å; less sure, for a field in a slab, states deep in a bare slab's gap, a rearranged joined cell and a rearranged bare slab)"], "bonding": "shortest distance across 1.81 Å (O–Ga, the film's atom first); contacts within 1.17 times their covalent radii and 0.7 Å of both atoms' shortest: O–Ga 5.4 per nm² at 1.81–1.83 Å, In–Sb 5.4 per nm² at 2.76 Å", "structure": {"cell_A": [[4.32, 4.32, 0.0], [-4.32, 4.32, 0.0], [0.0, 0.0, 60.48]], "symbols": "Ga Sb Sb Ga Ga Sb Sb Ga Ga Sb Sb Ga Ga Sb Sb Ga Ga Sb Sb Ga Ga Sb Sb Ga Ga Sb Sb Ga Ga Sb Sb Ga In O O O Sr Sr O O In In O O Sr Sr O O In In O O O O Sr Sr O O In In O O Sr Sr O O In In O O O O Sr Sr O O In In O O Sr Sr O O In O", "substrate_atoms": 32, "positions_from_the_learned_potential_A": [[-4.31, 4.32, 6.86], [1.84, 4.32, 6.98], [-1.82, 4.32, 6.98], [2.16, 2.16, 8.58], [2.16, 6.48, 8.59], [0.0, 2.15, 10.16], [-0.0, 6.49, 10.16], [-0.0, 0.0, 11.68], [-0.0, 4.32, 11.68], [2.16, 4.32, 13.2], [-2.16, 4.32, 13.2], [2.16, 2.16, 14.73], [2.16, 6.48, 14.73], [-0.0, 2.16, 16.26], [-0.0, 6.48, 16.26], [0.0, 0.0, 17.79], [0.0, 4.32, 17.79], [2.16, 4.32, 19.31], [-2.16, 4.32, 19.31], [2.16, 2.16, 20.84], [-2.16, 2.16, 20.84], [0.0, 2.16, 22.37], [-0.0, 6.48, 22.37], [0.0, 0.0, 23.9], [0.0, 4.32, 23.9], [2.17, 4.32, 25.41], [-2.17, 4.32, 25.43], [2.15, 2.18, 26.95], [2.17, 6.46, 26.95], [-0.01, 2.28, 28.48], [-0.0, 6.35, 28.44], [-0.32, 4.34, 30.14], [3.8, 3.88, 53.01], [-1.49, 6.73, 53.62], [0.2, 0.78, 51.74], [-0.49, 4.17, 51.38], [-1.78, 2.27, 50.91], [-1.96, 6.04, 51.14], [2.3, 4.26, 49.64], [0.2, 6.53, 49.64], [-4.23, 4.31, 49.26], [0.15, 4.3, 49.41], [0.06, 2.14, 49.05], [-2.13, 4.3, 49.04], [2.19, 6.26, 47.7], [-1.89, 6.48, 47.7], [3.83, 4.13, 47.2], [0.22, 4.85, 47.2], [-0.03, 3.79, 45.48], [-3.77, 4.38, 45.48], [1.23, 2.08, 45.48], [-2.04, 3.13, 45.48], [0.21, 4.85, 43.76], [3.83, 4.13, 43.76], [-1.89, 6.48, 43.27], [2.19, 6.26, 43.27], [-2.11, 4.26, 41.88], [0.11, 2.15, 41.88], [0.07, 4.29, 41.61], [-4.25, 4.29, 41.61], [0.11, 6.47, 41.35], [2.21, 4.26, 41.35], [-2.13, 6.26, 39.96], [-1.89, 2.16, 39.96], [-0.49, 4.13, 39.46], [0.22, 0.53, 39.46], [-0.03, 8.11, 37.74], [0.55, 4.38, 37.74], [1.23, 6.4, 37.74], [2.28, 3.13, 37.74], [0.21, 0.53, 36.03], [-0.49, 4.13, 36.03], [-1.88, 2.16, 35.53], [-2.14, 6.22, 35.53], [2.18, 4.24, 34.22], [0.06, 6.44, 33.94], [0.03, 8.6, 33.88], [0.05, 4.29, 33.87], [0.03, 2.14, 33.63], [-2.13, 4.27, 33.71], [2.21, 6.32, 32.21], [2.18, 2.29, 32.2], [3.72, 4.21, 31.77], [0.66, 4.38, 31.66], [-3.99, 4.3, 29.97], [-2.06, 4.32, 30.73]], "relaxed_positions_A": [[-4.31, 4.32, 6.86], [1.84, 4.32, 6.98], [-1.82, 4.32, 6.98], [2.16, 2.16, 8.58], [2.16, 6.48, 8.59], [0.0, 2.15, 10.16], [-0.0, 6.49, 10.16], [0.0, 0.0, 11.68], [0.0, 4.32, 11.68], [2.16, 4.32, 13.2], [-2.16, 4.32, 13.2], [2.16, 2.16, 14.73], [2.16, 6.48, 14.73], [0.0, 2.16, 16.26], [0.0, 6.48, 16.26], [0.0, 0.0, 17.79], [0.0, 4.32, 17.79], [2.16, 4.32, 19.31], [-2.16, 4.32, 19.31], [2.16, 2.16, 20.84], [-2.16, 2.16, 20.84], [0.0, 2.16, 22.37], [0.0, 6.48, 22.37], [0.0, 0.0, 23.9], [0.0, 4.32, 23.9], [2.17, 4.32, 25.41], [-2.17, 4.32, 25.44], [2.15, 2.18, 26.94], [2.17, 6.45, 26.95], [-0.0, 2.28, 28.48], [-0.0, 6.35, 28.44], [-0.32, 4.34, 30.14], [3.79, 3.89, 53.01], [-1.5, 6.74, 53.61], [0.19, 0.8, 51.74], [-0.5, 4.18, 51.37], [-1.79, 2.28, 50.91], [-1.97, 6.05, 51.13], [2.29, 4.27, 49.63], [0.18, 6.54, 49.64], [-4.24, 4.32, 49.25], [0.13, 4.31, 49.4], [0.05, 2.15, 49.04], [-2.14, 4.31, 49.03], [2.17, 6.27, 47.69], [-1.9, 6.49, 47.69], [3.82, 4.15, 47.19], [0.2, 4.86, 47.19], [-0.04, 3.8, 45.47], [-3.78, 4.39, 45.47], [1.22, 2.09, 45.47], [-2.05, 3.14, 45.47], [0.2, 4.86, 43.76], [3.82, 4.14, 43.76], [-1.9, 6.49, 43.26], [2.18, 6.27, 43.26], [-2.12, 4.27, 41.87], [0.1, 2.16, 41.87], [0.06, 4.3, 41.6], [-4.26, 4.3, 41.61], [0.1, 6.48, 41.34], [2.2, 4.27, 41.34], [-2.15, 6.27, 39.96], [-1.9, 2.17, 39.95], [-0.51, 4.15, 39.46], [0.2, 0.54, 39.45], [-0.04, 8.13, 37.74], [0.54, 4.39, 37.74], [1.22, 6.41, 37.74], [2.27, 3.14, 37.74], [0.2, 0.54, 36.02], [-0.5, 4.14, 36.02], [-1.89, 2.16, 35.52], [-2.13, 6.22, 35.53], [2.18, 4.2, 34.23], [0.1, 6.45, 33.95], [0.03, 8.6, 33.87], [0.05, 4.29, 33.87], [0.01, 2.14, 33.62], [-2.13, 4.3, 33.71], [2.2, 6.35, 32.19], [2.17, 2.28, 32.2], [3.72, 4.21, 31.77], [0.65, 4.39, 31.67], [-3.99, 4.3, 29.97], [-2.06, 4.31, 30.73]], "largest_force_eV_per_A": 0.036}, "notes_on_the_results": {"warnings": ["GaSb's bare levels, and so the dipole, are those of its partly filled plane, and may be far from a real surface's. So may the line-up, where the crystals hardly bond.", "Alone, the slab of Sr₂In₂O₅ has states deep in its gap, as a face that isn't fully reconstructed does. Its bare levels, the dipole and the work may therefore be far from a real surface's, and so may the line-up where the crystals hardly bond.", "The joined cell has rearranged, moving an atom of O in Sr₂In₂O₅ by 2.5 Å, and another search could end elsewhere.", "Alone, the slab of GaSb has rearranged, moving an atom of Ga by 1.3 Å. Its bare levels are that slab's, and the work is measured against it.", "Alone, the slab of Sr₂In₂O₅ has rearranged, moving an atom of O by 3.1 Å. Its bare levels are that slab's, and the work is measured against it."]}, "run_times": ["structure search with the learned potential PET-MAD and D3 (86 atoms): 272 s on 16 vCPUs (AMD EPYC).", "r²SCAN+rVV10 potentials and edges of a bulk crystal in our DFT code, 2 runs (2 to 18 atoms): 4 to 13 s each on 16 vCPUs (AMD EPYC).", "HSE06 band edges of a bulk crystal in our DFT code (2 atoms): 8 s on 16 vCPUs (AMD EPYC).", "HSE06 band edges of a bulk crystal in our DFT code (18 atoms): 15 s on 60 vCPUs (AMD EPYC).", "r²SCAN+rVV10 relaxation of a slab in our DFT code, 5 runs (32 to 86 atoms): 42 to 466 s each on 16 vCPUs (AMD EPYC, Intel Xeon).", "r²SCAN+rVV10 single point of a slab in our DFT code, 5 runs (32 to 86 atoms): 18 to 158 s each on 16 vCPUs (AMD EPYC, Intel Xeon)."]}